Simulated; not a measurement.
{"material": "P2₁/m ZrSe₃(001) on P6₃/mmc BN(0001)", "family": "junctions of semiconductors and insulators", "design": {"substrate": "BN", "film": "ZrSe3", "fit": 1}, "method": "One abrupt interface between two stoichiometric slabs in vacuum, at 0 K, with the film strained to the substrate. Indices are on the axes of each space group's standard setting. Each crystal was relaxed beforehand in r²SCAN+rVV10 in VASP. The learned potential PET-MAD ranked its faces and endings, and with D3 chose the arrangement, and but for magnetic metals and some other magnets set the film's thinning and inner displacements and each slab's far face, which DFT holds as they are. r²SCAN+rVV10 in our DFT code (PAW, 480 eV, dipole correction) relaxed up to 6 Å on each side of the interface, and the same atoms of each slab alone, for up to three pairs of endings. The values are those of the pair with the highest work of separation less the cost of its two cuts, which is the potential's less what the bare slabs gain in DFT. Band edges are those of the unstrained bulk crystals in HSE06, plus any spin–orbit shift from r²SCAN in VASP, lined up by the atoms' potentials in each slab's middle, and followed to the interface along any field there.", "check_against_measurements": {"summary": "The valence offsets were compared with published measurements on 103 pairs, whatever face was measured, and the conduction offsets on 40, many of them derived from measured gaps. They were 0.91 and 0.93 eV off (root mean square). Half of the valence offsets were within 0.38 eV, but 19 missed by over 1 eV, and the worst by 3.9 eV. Sorted afterwards, those with a face that is said to be made neutral by a partly filled plane, or with a warning of a field, did no better than predicting no change, and those with a gap of over 6 eV were about 1.2 eV off. The work and the dipole are unchecked. About a fifth of the library was added after this comparison: most of its magnets, ordered alloys and semimetals, every crystal of over 24 atoms, and those with Pr, Nd or a noble gas.", "properties": {"valence offset": {"bar": "missed, with a mean error in a change of 0.92 eV, against a bar of 0.35 and 1.76 for predicting no change", "least_change_taken_as_resolved": "0.95 eV"}, "conduction offset": {"bar": "missed, with a mean error in a change of 0.70 eV, against a bar of 0.35 and 1.42 for predicting no change", "least_change_taken_as_resolved": "0.95 eV"}}}, "warnings": ["Nothing tests how far the two crystals would react in time, or whether this interface could be grown. Other faces, endings or oxygen contents can give very different values."], "substrate": {"formula": "BN", "space_group": "P6_3/mmc", "lattice_lengths_A": [2.502, 2.502, 6.471], "face": "(0001)", "cells_in_the_ending": 1, "outer_planes_before_relaxing": "BN, BN at 3.2 Å", "on_the_relaxed_bare_face": "each element's outermost atom lies at a depth of 0.0 Å for B and 0.0 Å for N", "hse06_gap_eV": 5.52, "r2scan_rvv10_gap_without_spin_orbit_coupling_eV": 4.72, "spin_orbit_coupling_included": false, "bare_ionisation_energy_eV": 6.59, "bare_electron_affinity_eV": 1.07}, "film": {"formula": "ZrSe3", "space_group": "P2_1/m", "lattice_lengths_A": [5.418, 3.761, 9.544], "face": "(001)", "cells_in_the_ending": 1, "outer_planes_before_relaxing": "Se₂, Zr at 1.7 Å, Se at 2.6 Å", "on_the_relaxed_bare_face": "each element's outermost atom lies at a depth of 0.0 Å for Se and 1.6 Å for Zr", "note": "The lattice lengths are the unstrained crystal's, and the bare levels the strained film's.", "hse06_gap_eV": 0.95, "r2scan_rvv10_gap_without_spin_orbit_coupling_eV": 0.56, "spin_orbit_coupling_included": true, "bare_ionisation_energy_eV": 5.69, "bare_electron_affinity_eV": 4.75}, "fit": "4 cells of ZrSe₃(001) on 15 of BN(0001), with [010] along [11-20], in 81.3 Å² and 276 atoms; the film is strained by +0.0% and −0.2% in the plane and +0.4% along its normal", "values": {"valence_offset_eV": 1.07, "conduction_offset_eV": -3.5, "work_of_separation_J_per_m2": 0.31, "shortest_distance_across_A": 3.5, "interface_dipole_eV": 0.18, "alignment": "straddling (type I), with the lower conduction edge in ZrSe₃ and the higher valence edge in ZrSe₃"}, "standard_errors": {}, "definitions": {"valence_offset_eV": "The film's valence edge less the substrate's.", "conduction_offset_eV": "The film's conduction edge less the substrate's.", "work_of_separation_J_per_m2": "The energy to part the interface into two relaxed slabs, with the film still strained.", "shortest_distance_across_A": "The shortest distance between an atom of the substrate and one of the film.", "interface_dipole_eV": "How far joining raises the film's levels against the substrate's, from where a common vacuum level puts them."}, "search": ["the learned potential PET-MAD, with D3's dispersion, relaxed 32 placings, and has a work of separation of 0.34 J/m² for this one", "BN ends, before relaxing and in one cell of its face, in BN, BN at 3.2 Å", "ZrSe₃ ends, before relaxing and in one cell of its face, in Se₂, Zr at 1.7 Å, Se at 2.6 Å"], "other_endings": [], "bonding": "shortest distance across 3.50 Å (Se–B, the film's atom first); contacts within 1.17 times their covalent radii and 0.7 Å of both atoms' shortest: none", "structure": {"cell_A": [[-7.507, 0.0, 0.0], [3.753, -10.835, 0.0], [0.0, 0.0, 60.48]], "symbols": "B N B N B N B N B N B N B N B N B N B N B N B N B N B N B N B N B N B N B N B N B N B N B N B N B N B N B N B N B N B N B N B N B N B N B N B N B N B N B N B N B N B N B N B N B N B N B N B N B N B N B N B N B N B N B N B N B N B N B N B N B N B N B N B N B N B N B N B N B N B N B N B N B N B N B N B N B N B N B N B N B N B N B N B N B N B N B N B N B N B N Se Se Zr Se Se Zr Se Se Se Se Zr Se Se Zr Se Se Se Se Zr Se Se Zr Se Se Se Se Zr Se Se Zr Se Se Se Se Zr Se Se Zr Se Se Se Se Zr Se Se Zr Se Se Se Se Zr Se Se Zr Se Se Se Se Zr Se Se Zr Se Se Se Se Zr Se Se Zr Se Se Se Se Zr Se Se Zr Se Se Se Se Zr Se Se Zr Se Se Se Se Zr Se Se Zr Se Se", "substrate_atoms": 180, "positions_from_the_learned_potential_A": [[-2.49, -7.22, 7.62], [-1.23, -7.95, 7.62], [-1.26, -7.96, 10.94], [-2.51, -7.23, 10.94], [-2.5, -7.22, 14.31], [-1.25, -7.95, 14.31], [-1.25, -7.95, 17.54], [-2.5, -7.22, 17.54], [-2.49, -7.21, 20.91], [-1.24, -7.93, 20.9], [-1.25, -7.91, 24.24], [-2.5, -7.19, 24.26], [-3.74, -5.06, 7.62], [-2.49, -5.78, 7.62], [-2.51, -5.79, 10.94], [-3.76, -5.07, 10.94], [-3.75, -5.06, 14.31], [-2.5, -5.78, 14.31], [-2.5, -5.78, 17.54], [-3.75, -5.06, 17.54], [-3.74, -5.04, 20.91], [-2.49, -5.76, 20.91], [-2.5, -5.74, 24.26], [-3.75, -5.02, 24.25], [-4.99, -2.89, 7.62], [-3.74, -3.61, 7.62], [-3.76, -3.62, 10.94], [-5.01, -2.9, 10.94], [-5.0, -2.89, 14.31], [-3.75, -3.61, 14.31], [-3.75, -3.61, 17.54], [-5.0, -2.89, 17.54], [-4.99, -2.87, 20.91], [-3.74, -3.6, 20.91], [-3.75, -3.58, 24.24], [-5.0, -2.85, 24.21], [-6.24, -0.72, 7.62], [-4.99, -1.44, 7.62], [-5.01, -1.45, 10.94], [-6.27, -0.73, 10.94], [-6.26, -0.72, 14.31], [-5.0, -1.44, 14.31], [-5.0, -1.44, 17.54], [-6.26, -0.72, 17.54], [-6.25, -0.71, 20.9], [-5.0, -1.43, 20.9], [-5.0, -1.41, 24.21], [-6.26, -0.69, 24.22], [0.02, -7.22, 7.62], [1.27, -7.95, 7.62], [1.24, -7.96, 10.94], [-0.01, -7.23, 10.94], [-0.0, -7.22, 14.31], [1.25, -7.95, 14.31], [1.25, -7.95, 17.54], [-0.0, -7.22, 17.54], [0.01, -7.21, 20.91], [1.26, -7.93, 20.9], [1.25, -7.91, 24.24], [0.0, -7.19, 24.23], [-1.23, -5.06, 7.62], [0.02, -5.78, 7.62], [-0.01, -5.79, 10.94], [-1.26, -5.07, 10.94], [-1.25, -5.06, 14.31], [-0.0, -5.78, 14.31], [-0.0, -5.78, 17.54], [-1.25, -5.06, 17.54], [-1.24, -5.04, 20.91], [0.01, -5.76, 20.91], [0.0, -5.74, 24.26], [-1.25, -5.02, 24.26], [-2.49, -2.89, 7.62], [-1.23, -3.61, 7.62], [-1.26, -3.62, 10.94], [-2.51, -2.9, 10.94], [-2.5, -2.89, 14.31], [-1.25, -3.61, 14.31], [-1.25, -3.61, 17.54], [-2.5, -2.89, 17.54], [-2.49, -2.87, 20.91], [-1.24, -3.6, 20.91], [-1.25, -3.57, 24.24], [-2.5, -2.85, 24.24], [-3.74, -0.72, 7.62], [-2.49, -1.44, 7.62], [-2.51, -1.45, 10.94], [-3.76, -0.73, 10.94], [-3.75, -0.72, 14.31], [-2.5, -1.44, 14.31], [-2.5, -1.44, 17.54], [-3.75, -0.72, 17.54], [-3.74, -0.71, 20.9], [-2.49, -1.43, 20.9], [-2.5, -1.41, 24.22], [-3.75, -0.69, 24.2], [-1.23, -9.39, 7.62], [0.02, -10.11, 7.62], [-0.01, -10.12, 10.94], [-1.26, -9.4, 10.94], [-1.25, -9.39, 14.31], [-0.0, -10.11, 14.31], [-0.0, -10.11, 17.54], [-1.25, -9.39, 17.54], [-1.24, -9.38, 20.9], [0.01, -10.1, 20.9], [0.0, -10.08, 24.22], [-1.25, -9.36, 24.22], [-4.99, -7.22, 7.62], [-3.74, -7.95, 7.62], [-3.76, -7.96, 10.94], [2.49, -7.23, 10.94], [2.5, -7.22, 14.31], [-3.75, -7.95, 14.31], [-3.75, -7.95, 17.54], [2.5, -7.22, 17.54], [-5.0, -7.21, 20.91], [-3.74, -7.93, 20.9], [-3.75, -7.91, 24.24], [-5.0, -7.19, 24.23], [1.27, -5.06, 7.62], [-4.99, -5.78, 7.62], [-5.01, -5.79, 10.94], [1.24, -5.07, 10.94], [1.25, -5.06, 14.31], [-5.0, -5.78, 14.31], [-5.0, -5.78, 17.54], [1.25, -5.06, 17.54], [1.26, -5.04, 20.91], [-4.99, -5.76, 20.91], [-5.0, -5.74, 24.26], [1.25, -5.02, 24.26], [0.02, -2.89, 7.62], [-6.24, -3.61, 7.62], [1.24, -3.62, 10.94], [-0.01, -2.9, 10.94], [-0.0, -2.89, 14.31], [-6.26, -3.61, 14.31], [-6.26, -3.61, 17.54], [-0.0, -2.89, 17.54], [0.01, -2.87, 20.91], [-6.24, -3.6, 20.91], [-6.25, -3.58, 24.24], [0.0, -2.85, 24.21], [-1.23, -0.72, 7.62], [0.02, -1.44, 7.62], [-0.01, -1.45, 10.94], [-1.26, -0.73, 10.94], [-1.25, -0.72, 14.31], [-0.0, -1.44, 14.31], [-0.0, -1.44, 17.54], [-1.25, -0.72, 17.54], [-1.24, -0.71, 20.9], [0.01, -1.43, 20.9], [0.0, -1.41, 24.22], [-1.25, -0.69, 24.2], [1.27, -9.39, 7.62], [2.52, -10.11, 7.62], [2.49, -10.12, 10.94], [1.24, -9.4, 10.94], [1.25, -9.39, 14.31], [2.5, -10.11, 14.31], [2.5, -10.11, 17.54], [1.25, -9.39, 17.54], [1.26, -9.38, 20.9], [2.51, -10.1, 20.9], [2.5, -10.08, 24.22], [1.25, -9.35, 24.23], [-3.74, -9.39, 7.62], [-2.49, -10.11, 7.62], [-2.51, -10.12, 10.94], [-3.76, -9.4, 10.94], [-3.75, -9.39, 14.31], [-2.5, -10.11, 14.31], [-2.5, -10.11, 17.54], [-3.75, -9.39, 17.54], [-3.74, -9.38, 20.9], [-2.49, -10.1, 20.9], [-2.5, -10.08, 24.22], [-3.75, -9.36, 24.21], [-6.23, -1.2, 52.86], [-2.48, -8.95, 52.84], [-0.6, -7.78, 51.22], [-0.6, -10.49, 50.23], [-2.48, -7.78, 49.23], [-2.48, -10.49, 48.25], [-0.6, -9.29, 46.64], [-4.35, -0.81, 46.58], [-2.48, -7.85, 43.38], [-2.48, -10.21, 43.32], [-0.6, -9.01, 41.72], [-4.35, -0.89, 40.74], [-2.48, -9.01, 39.73], [-6.23, -0.89, 38.75], [-0.6, -10.52, 37.14], [-0.6, -7.46, 37.09], [-2.48, -9.09, 33.88], [-6.23, -0.61, 33.83], [-0.6, -10.24, 32.22], [-0.6, -7.54, 31.24], [-2.48, -10.24, 30.23], [-2.48, -7.54, 29.26], [-4.37, -0.95, 27.62], [-0.58, -8.7, 27.61], [1.28, -6.61, 52.86], [-6.24, -3.54, 52.84], [-4.36, -2.36, 51.22], [-4.35, -5.07, 50.23], [-6.23, -2.36, 49.23], [1.28, -5.07, 48.25], [-4.35, -3.87, 46.64], [-4.35, -6.22, 46.58], [-6.23, -2.44, 43.38], [1.28, -4.79, 43.32], [-4.35, -3.59, 41.72], [-4.35, -6.31, 40.74], [-6.23, -3.59, 39.73], [1.28, -6.3, 38.75], [-4.35, -5.1, 37.14], [-4.35, -2.04, 37.09], [-6.23, -3.67, 33.88], [1.28, -6.02, 33.83], [-4.35, -4.83, 32.22], [-4.35, -2.12, 31.24], [1.28, -4.83, 30.23], [-6.23, -2.12, 29.27], [-4.36, -6.36, 27.63], [-4.34, -3.29, 27.62], [-2.48, -1.2, 52.86], [1.27, -8.95, 52.84], [-4.36, -7.78, 51.22], [3.15, -10.49, 50.23], [1.27, -7.78, 49.23], [1.28, -10.49, 48.25], [3.15, -9.29, 46.64], [-0.6, -0.81, 46.58], [1.28, -7.85, 43.38], [1.28, -10.21, 43.32], [-4.35, -9.01, 41.72], [-0.6, -0.89, 40.74], [1.28, -9.01, 39.73], [-2.48, -0.89, 38.75], [3.15, -10.52, 37.14], [-4.35, -7.46, 37.09], [1.28, -9.09, 33.88], [-2.48, -0.61, 33.83], [3.15, -10.24, 32.22], [-4.35, -7.54, 31.24], [1.28, -10.24, 30.23], [1.27, -7.53, 29.27], [-0.61, -0.95, 27.62], [-4.35, -8.7, 27.61], [-2.48, -6.61, 52.86], [-2.48, -3.54, 52.84], [-0.6, -2.36, 51.22], [-0.6, -5.07, 50.23], [-2.48, -2.36, 49.23], [-2.48, -5.07, 48.25], [-0.6, -3.87, 46.64], [-0.6, -6.22, 46.58], [-2.48, -2.44, 43.38], [-2.48, -4.79, 43.32], [-0.6, -3.59, 41.72], [-0.6, -6.31, 40.74], [-2.48, -3.59, 39.73], [-2.48, -6.3, 38.75], [-0.6, -5.1, 37.14], [-0.6, -2.04, 37.09], [-2.48, -3.67, 33.88], [-2.48, -6.02, 33.83], [-0.6, -4.83, 32.22], [-0.6, -2.12, 31.24], [-2.48, -4.83, 30.23], [-2.48, -2.12, 29.26], [-0.62, -6.36, 27.63], [-0.59, -3.29, 27.62]], "relaxed_positions_A": [[-2.49, -7.22, 7.62], [-1.23, -7.95, 7.62], [-1.26, -7.96, 10.94], [-2.51, -7.23, 10.94], [-2.5, -7.22, 14.31], [-1.25, -7.95, 14.31], [-1.25, -7.95, 17.54], [-2.5, -7.22, 17.54], [-2.49, -7.21, 20.89], [-1.24, -7.93, 20.89], [-1.25, -7.91, 24.2], [-2.5, -7.19, 24.22], [-3.74, -5.06, 7.62], [-2.49, -5.78, 7.62], [-2.51, -5.79, 10.94], [-3.76, -5.07, 10.94], [-3.75, -5.06, 14.31], [-2.5, -5.78, 14.31], [-2.5, -5.78, 17.54], [-3.75, -5.06, 17.54], [-3.75, -5.04, 20.89], [-2.49, -5.76, 20.89], [-2.5, -5.74, 24.22], [-3.75, -5.02, 24.22], [-4.99, -2.89, 7.62], [-3.74, -3.61, 7.62], [-3.76, -3.62, 10.94], [-5.01, -2.9, 10.94], [-5.0, -2.89, 14.31], [-3.75, -3.61, 14.31], [-3.75, -3.61, 17.54], [-5.0, -2.89, 17.54], [-5.0, -2.87, 20.88], [-3.75, -3.6, 20.89], [-3.75, -3.58, 24.2], [-5.0, -2.85, 24.18], [-6.24, -0.72, 7.62], [-4.99, -1.44, 7.62], [-5.01, -1.45, 10.94], [-6.27, -0.73, 10.94], [-6.26, -0.72, 14.31], [-5.0, -1.44, 14.31], [-5.0, -1.44, 17.54], [-6.26, -0.72, 17.54], [-6.25, -0.71, 20.88], [-5.0, -1.43, 20.88], [-5.0, -1.41, 24.17], [-6.25, -0.69, 24.18], [0.02, -7.22, 7.62], [1.27, -7.95, 7.62], [1.24, -7.96, 10.94], [-0.01, -7.23, 10.94], [0.0, -7.22, 14.31], [1.25, -7.95, 14.31], [1.25, -7.95, 17.54], [0.0, -7.22, 17.54], [0.01, -7.21, 20.89], [1.26, -7.93, 20.89], [1.25, -7.91, 24.2], [0.0, -7.19, 24.2], [-1.23, -5.06, 7.62], [0.02, -5.78, 7.62], [-0.01, -5.79, 10.94], [-1.26, -5.07, 10.94], [-1.25, -5.06, 14.31], [0.0, -5.78, 14.31], [0.0, -5.78, 17.54], [-1.25, -5.06, 17.54], [-1.24, -5.04, 20.89], [0.01, -5.76, 20.89], [0.0, -5.74, 24.22], [-1.25, -5.02, 24.22], [-2.49, -2.89, 7.62], [-1.23, -3.61, 7.62], [-1.26, -3.62, 10.94], [-2.51, -2.9, 10.94], [-2.5, -2.89, 14.31], [-1.25, -3.61, 14.31], [-1.25, -3.61, 17.54], [-2.5, -2.89, 17.54], [-2.49, -2.87, 20.88], [-1.24, -3.6, 20.89], [-1.25, -3.58, 24.2], [-2.5, -2.85, 24.21], [-3.74, -0.72, 7.62], [-2.49, -1.44, 7.62], [-2.51, -1.45, 10.94], [-3.76, -0.73, 10.94], [-3.75, -0.72, 14.31], [-2.5, -1.44, 14.31], [-2.5, -1.44, 17.54], [-3.75, -0.72, 17.54], [-3.75, -0.71, 20.88], [-2.49, -1.43, 20.88], [-2.5, -1.41, 24.18], [-3.75, -0.69, 24.17], [-1.23, -9.39, 7.62], [0.02, -10.11, 7.62], [-0.01, -10.12, 10.94], [-1.26, -9.4, 10.94], [-1.25, -9.39, 14.31], [0.0, -10.11, 14.31], [0.0, -10.11, 17.54], [-1.25, -9.39, 17.54], [-1.24, -9.37, 20.88], [0.01, -10.1, 20.88], [0.0, -10.08, 24.18], [-1.25, -9.35, 24.18], [-4.99, -7.22, 7.62], [-3.74, -7.95, 7.62], [-3.76, -7.96, 10.94], [2.49, -7.23, 10.94], [2.5, -7.22, 14.31], [-3.75, -7.95, 14.31], [-3.75, -7.95, 17.54], [2.5, -7.22, 17.54], [-5.0, -7.21, 20.89], [-3.75, -7.93, 20.89], [-3.75, -7.91, 24.2], [-5.0, -7.19, 24.2], [1.27, -5.06, 7.62], [-4.99, -5.78, 7.62], [-5.01, -5.79, 10.94], [1.24, -5.07, 10.94], [1.25, -5.06, 14.31], [-5.0, -5.78, 14.31], [-5.0, -5.78, 17.54], [1.25, -5.06, 17.54], [1.26, -5.04, 20.89], [-5.0, -5.76, 20.89], [-5.0, -5.74, 24.22], [1.25, -5.02, 24.23], [0.02, -2.89, 7.62], [-6.24, -3.61, 7.62], [1.24, -3.62, 10.94], [-0.01, -2.9, 10.94], [0.0, -2.89, 14.31], [-6.26, -3.61, 14.31], [-6.26, -3.61, 17.54], [0.0, -2.89, 17.54], [0.01, -2.87, 20.88], [-6.25, -3.6, 20.89], [-6.25, -3.58, 24.2], [0.0, -2.85, 24.18], [-1.23, -0.72, 7.62], [0.02, -1.44, 7.62], [-0.01, -1.45, 10.94], [-1.26, -0.73, 10.94], [-1.25, -0.72, 14.31], [0.0, -1.44, 14.31], [0.0, -1.44, 17.54], [-1.25, -0.72, 17.54], [-1.24, -0.71, 20.88], [0.01, -1.43, 20.88], [0.0, -1.41, 24.17], [-1.25, -0.69, 24.17], [1.27, -9.39, 7.62], [2.52, -10.11, 7.62], [2.49, -10.12, 10.94], [1.24, -9.4, 10.94], [1.25, -9.39, 14.31], [2.5, -10.11, 14.31], [2.5, -10.11, 17.54], [1.25, -9.39, 17.54], [1.26, -9.37, 20.88], [2.51, -10.1, 20.88], [2.5, -10.08, 24.18], [1.25, -9.35, 24.19], [-3.74, -9.39, 7.62], [-2.49, -10.11, 7.62], [-2.51, -10.12, 10.94], [-3.76, -9.4, 10.94], [-3.75, -9.39, 14.31], [-2.5, -10.11, 14.31], [-2.5, -10.11, 17.54], [-3.75, -9.39, 17.54], [-3.75, -9.37, 20.88], [-2.49, -10.1, 20.88], [-2.5, -10.08, 24.18], [-3.75, -9.36, 24.18], [-6.23, -1.2, 52.88], [-2.49, -8.96, 52.85], [-0.61, -7.78, 51.23], [-0.6, -10.49, 50.24], [-2.48, -7.78, 49.24], [-2.48, -10.49, 48.26], [-0.6, -9.29, 46.65], [-4.36, -0.81, 46.59], [-2.48, -7.86, 43.39], [-2.48, -10.21, 43.33], [-0.6, -9.01, 41.73], [-4.36, -0.89, 40.75], [-2.48, -9.01, 39.74], [-6.23, -0.89, 38.76], [-0.6, -10.53, 37.15], [-0.6, -7.46, 37.1], [-2.48, -9.09, 33.89], [-6.23, -0.61, 33.84], [-0.6, -10.25, 32.23], [-0.6, -7.54, 31.26], [-2.48, -10.25, 30.24], [-2.48, -7.54, 29.27], [-4.36, -0.95, 27.65], [-0.59, -8.71, 27.64], [1.28, -6.62, 52.88], [-6.24, -3.54, 52.85], [-4.36, -2.36, 51.23], [-4.36, -5.07, 50.24], [-6.23, -2.36, 49.24], [1.27, -5.07, 48.26], [-4.36, -3.87, 46.65], [-4.36, -6.23, 46.59], [-6.23, -2.44, 43.39], [1.27, -4.79, 43.33], [-4.36, -3.6, 41.73], [-4.36, -6.31, 40.75], [-6.23, -3.59, 39.74], [1.27, -6.31, 38.76], [-4.36, -5.11, 37.15], [-4.36, -2.04, 37.1], [-6.23, -3.67, 33.89], [1.27, -6.03, 33.84], [-4.36, -4.83, 32.23], [-4.36, -2.12, 31.26], [1.27, -4.83, 30.24], [-6.23, -2.13, 29.27], [-4.36, -6.36, 27.64], [-4.35, -3.3, 27.64], [-2.48, -1.2, 52.88], [1.27, -8.96, 52.85], [-4.36, -7.78, 51.23], [3.15, -10.49, 50.24], [1.27, -7.78, 49.24], [1.27, -10.49, 48.26], [3.15, -9.29, 46.65], [-0.6, -0.81, 46.59], [1.27, -7.86, 43.39], [1.27, -10.21, 43.33], [-4.36, -9.01, 41.73], [-0.6, -0.89, 40.75], [1.27, -9.01, 39.74], [-2.48, -0.89, 38.76], [3.15, -10.53, 37.15], [-4.36, -7.46, 37.1], [1.27, -9.09, 33.89], [-2.48, -0.61, 33.84], [3.15, -10.25, 32.23], [-4.35, -7.54, 31.26], [1.27, -10.25, 30.24], [1.28, -7.54, 29.27], [-0.6, -0.95, 27.65], [-4.36, -8.71, 27.64], [-2.48, -6.62, 52.88], [-2.49, -3.54, 52.85], [-0.61, -2.36, 51.23], [-0.6, -5.07, 50.24], [-2.48, -2.36, 49.24], [-2.48, -5.07, 48.26], [-0.6, -3.87, 46.65], [-0.6, -6.23, 46.59], [-2.48, -2.44, 43.39], [-2.48, -4.79, 43.33], [-0.6, -3.6, 41.73], [-0.6, -6.31, 40.75], [-2.48, -3.59, 39.74], [-2.48, -6.31, 38.76], [-0.6, -5.11, 37.15], [-0.6, -2.04, 37.1], [-2.48, -3.67, 33.89], [-2.48, -6.03, 33.84], [-0.6, -4.83, 32.23], [-0.6, -2.12, 31.26], [-2.48, -4.83, 30.24], [-2.48, -2.12, 29.27], [-0.6, -6.36, 27.64], [-0.6, -3.3, 27.64]], "largest_force_eV_per_A": 0.048}, "run_times": ["structure search with the learned potential PET-MAD and D3 (276 atoms): 863 s on 16 vCPUs (Intel Xeon).", "r²SCAN+rVV10 potentials and edges of a bulk crystal in our DFT code, 2 runs (4 to 8 atoms): 3 to 10 s each on 16 vCPUs (AMD EPYC).", "HSE06 band edges of a bulk crystal in our DFT code, 2 runs (4 to 8 atoms): 4 to 9 s each on 16 vCPUs (AMD EPYC).", "r²SCAN+rVV10 relaxation of a slab in our DFT code, 3 runs (96 to 276 atoms): 30 to 283 s each on 16 vCPUs (AMD EPYC).", "r²SCAN+rVV10 single point of a slab in our DFT code, 3 runs (96 to 276 atoms): 35 to 286 s each on 16 vCPUs (AMD EPYC)."]}